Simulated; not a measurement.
{"property": "cleavage", "host": "BeO", "host_structure": "wurtzite", "plane": "(1 0 -1 0)", "series": ["The cleavage of wurtzite BeO", "The cleavage of wurtzite crystals on (1 0 -1 0)"], "definition": "The work of separation is the energy to part the crystal at a cut, per unit area, and so is the sum of the two new faces' energies. The rigid one moves the two sides apart with no atom relaxed, and the traction is its slope with the opening. The cut is the one with the lowest relaxed work that was found in the plane's own cell, and the lowest work also counts any wider cell that was searched. Griffith's toughness is the stress intensity at which a sharp mode-I crack on this plane releases the lowest work, by anisotropic elasticity in plane strain. It is given as a range over the directions of the crack's front. It leaves out lattice trapping and plastic flow, so a ductile metal's real toughness is far higher. The z axis is the plane's normal, so a slab's upper face is (1 0 -1 0).", "method": "r²SCAN in VASP 6.6.1 (a patched build), on 32 atoms that are 18.7 Å thick, in a cell of 2.69 × 4.38 Å, with about 12.5 Å of vacuum once they're apart. The learned potential PET-MAD ranked 12 cuts of the plane's own cell, and searched the lowest for other forms, in 86 relaxations from shakes and bursts of heat. It searched 3 doubled cells likewise, for reconstructions and stepped cuts, in 3374 more. r²SCAN then relaxed the starts that are listed, and every value and structure here is DFT's. No atom was added or removed, and a reconstruction of a longer period would be missed. Forms in which N or O pairs as in a molecule were left out, where there was any other. Proposed forms in which a layer peels off were left out, since in a metastable crystal they begin another phase. So were clean faces on which the search's heat or hard shakes had put an atom on another element's site, or sunk one metal below another, which takes diffusion. The slab's middle, with 8 of its atoms, was held as in the crystal. The rest was relaxed on 48 k-points, and the energy is on 128 k-points, with Gaussian smearing of 0.1 eV and, where its faces differ, a dipole correction. A relaxation had that only if the slab has a gap and its two vacuum levels differ by over 1 eV. The closed cell has the same points in the plane, and its cut was opened by lengthening its third vector, with fewer points along that as it opens. All values are from plane waves to 600 eV and the PAW datasets Be and O_GW_new. Stresses were corrected for the basis's Pulay stress. Moments, parallel on each face, were tried on the atoms that lose bonds, in the rigid cut and in any low slab with a gap under 0.6 eV. A magnetic state is given if it's over 4 meV lower, so where moments are just setting in, a traction can be too high by a few per cent of the peak. PBEsol and r²SCAN+rVV10 repeated the key energies, and the traction at r²SCAN's peak, as single points on its structures, strained to their own lattices, but for r²SCAN+rVV10, which is on r²SCAN's. HSE06 repeated the relaxed work on the unstrained structures and 18 k-points, with r²SCAN's change to the finer mesh added. The other functionals had the starting moments of r²SCAN's magnetic states, and tried no others. Bader's charges are from critic2. Neighbours are listed out to 2.01 Å, or to 1.22 times the nearest one's distance if that is more, and gaps are those on the k-mesh. There is no spin–orbit coupling, zero-point motion or temperature.", "known_errors": "On the cases calculated so far, the main method missed its check against published measurements, most of them taken from abstracts or at second hand: Griffith's toughness was off by 31% (0.18 MPa√m) at the median of 37 measured planes of brittle crystals, and too low in 25, and the order was right in 92% of the pairs whose measurements differ by over 30%. The plane of lowest toughness was one that is seen to cleave most readily in 36 of 47 crystals. In a sample of planes, a finer k-mesh or a thicker slab moved the work by under 1%, but by 3% where a face reconstructs deeply. Single points in a second code, our DFT code, on the same structures gave most works within 2%, and all within about 4%. With dispersion a slab still attracts its images: twice the vacuum raised such functionals' works by up to 0.013 J/m², which is 3% of a layered crystal's. A harder search of the wider cells was then added wherever a wider form competes, except in metallic elements, but such a plane may have a still lower one. The traction is that of the cut of the lowest rigid work, and on the learned potential another cut's peak is over 10% lower in 4% of planes.", "rigid_work_of_separation_J_per_m2": {"r2SCAN": 4.85, "PBEsol": 4.69, "r2SCAN+rVV10": 5.27}, "relaxed_work_of_separation_J_per_m2": {"r2SCAN": 2.84, "PBEsol": 2.93, "r2SCAN+rVV10": 3.29, "HSE06": 2.64}, "agreement_on_the_lowest_work": "The methods span 0.65 J/m², or 22% of their mean size.", "peak_traction_GPa": {"r2SCAN": 40.9, "PBEsol": 40.2, "r2SCAN+rVV10": 42.1}, "agreement_on_the_traction": "The methods span 1.9 GPa, or 5% of their mean size.", "opening_at_the_peak_r2SCAN_ang": 0.4, "Griffith_toughness_r2SCAN_MPa_sqrt_m": [1.08, 1.09], "stiffness_along_the_normal_r2SCAN_GPa": 454, "cut": {"bonds_broken_in_the_cell": "2 Be–O of 1.64 Å", "outermost_atoms": "1 Be + 1 O on both faces", "gap_between_its_atomic_planes_ang": 1.56, "bonds_broken_per_nm2": 17.0, "rigid_work_per_broken_bond_r2SCAN_eV": 1.79}, "perfect_crystal_r2SCAN": {"space_group": "P6_3mc (186)", "conventional_cell_to_which_the_indices_refer": {"a_ang": 2.694, "c_ang": 4.376, "gamma": 120.0}, "gap_eV": 8.53, "atoms": [{"element": "Be", "neighbours_ang": "4 O at 1.647", "bader_charge_e": 1.73}, {"element": "O", "neighbours_ang": "4 Be at 1.647", "bader_charge_e": -1.73}]}, "rigid_opening_r2SCAN": {"columns": ["opening_ang", "energy_J_per_m2", "traction_GPa", "gap_eV"], "rows": ["0 | 0.0 | 0.01 | 8.53", "0.15 | 0.241 | 28.4 | 8.4", "0.3 | 0.763 | 39.4 | 8.15", "0.4 | 1.167 | 40.9 | 7.9", "0.45 | 1.371 | 40.7 | 7.75", "0.6 | 1.963 | 37.7 | 7.22", "0.8 | 2.651 | 31.0 | 6.51", "1.05 | 3.318 | 22.6 | 5.75", "1.4 | 3.942 | 13.5 | 4.96", "1.9 | 4.426 | 6.54 | 4.32", "2.6 | 4.709 | 2.32 | 3.95", "3.6 | 4.825 | 0.54 | 3.91", "apart | 4.852 | – | 4.3"]}, "starts_on_the_coarser_mesh_r2SCAN": [{"start": "the rigid cut", "work_J_per_m2": 3.02}, {"start": "the potential's lowest", "work_J_per_m2": 2.84, "ended": "as the one given"}, {"start": "a shake of the best", "work_J_per_m2": 2.84}], "relaxed_slab_r2SCAN": {"slab_gap_eV": 6.68, "ionisation_energy_of_the_highest_filled_level_which_may_be_a_surface_state_eV": 7.44, "outermost_atoms_of_either_face": [{"element": "O", "depth_ang": 0.0, "moved_outwards_ang": -0.05, "moved_sideways_ang": 0.4, "neighbours_ang": "1 Be at 1.487, 2 Be at 1.564", "bader_charge_e": -1.71}, {"element": "Be", "depth_ang": 0.26, "moved_outwards_ang": -0.31, "moved_sideways_ang": 0.86, "neighbours_ang": "1 O at 1.487, 2 O at 1.564", "bader_charge_e": 1.72}, {"element": "Be", "depth_ang": 0.56, "moved_outwards_ang": 0.17, "moved_sideways_ang": 0.7, "neighbours_ang": "2 O at 1.564, 1 O at 1.653, 1 O at 1.772", "bader_charge_e": 1.73}, {"element": "O", "depth_ang": 0.64, "moved_outwards_ang": 0.09, "moved_sideways_ang": 0.37, "neighbours_ang": "2 Be at 1.564, 1 Be at 1.653, 1 Be at 1.715", "bader_charge_e": -1.74}, {"element": "O", "depth_ang": 2.32, "moved_outwards_ang": -0.04, "moved_sideways_ang": 0.01, "neighbours_ang": "1 Be at 1.605, 2 Be at 1.617, 1 Be at 1.772", "bader_charge_e": -1.73}], "structure": {"cell_ang": [[2.694, 0.0, 0.0], [0.0, 4.376, 0.0], [0.0, 0.0, 29.6]], "atoms_ang": ["Be 0.000 0.861 6.557", "O 0.000 -2.050 6.299", "Be 1.347 -1.485 6.857", "O 1.347 -4.210 6.942", "Be 1.347 -0.039 8.644", "O 1.347 -1.644 8.622", "Be 2.694 -2.177 9.340", "O 2.694 -3.835 9.341", "Be 2.694 -0.002 10.923", "O 2.694 -1.650 10.923", "Be 4.041 -2.182 11.690", "O 4.041 -3.839 11.689", "Be 4.041 0.002 13.250", "O 4.041 -1.651 13.250", "Be 5.388 -2.186 14.027", "O 5.388 -3.839 14.027", "Be 5.388 0.002 15.583", "O 5.388 -1.651 15.583", "Be 6.736 -2.186 16.361", "O 6.736 -3.839 16.361", "Be 6.736 0.006 17.920", "O 6.736 -1.651 17.922", "Be 8.083 -2.190 18.688", "O 8.083 -3.838 18.687", "Be 8.083 0.011 20.271", "O 8.083 -1.647 20.269", "Be 9.430 -2.226 20.966", "O 9.430 -3.832 20.988", "Be 9.430 0.703 22.753", "O 9.430 -2.022 22.669", "Be 10.777 -1.327 23.053", "O 10.777 -4.238 23.311"]}}, "run_times": ["r²SCAN relaxation of the crystal, in VASP (4 atoms): 136 s on 16 vCPUs (AMD EPYC).", "a search of cuts and their faces on the learned potential PET-MAD (32 atoms): 170 s on 16 vCPUs (Intel Xeon).", "r²SCAN relaxation of a slab, in VASP, 2 runs (32 atoms): 1,394 to 1,462 s each on 16 vCPUs (AMD EPYC).", "r²SCAN relaxation of a slab, from a shake, in VASP (32 atoms): 1,764 s on 16 vCPUs (Intel Xeon).", "r²SCAN single point of the closed cell, in VASP, 2 runs (32 atoms): 39 to 384 s each on 16 vCPUs (AMD EPYC, Intel Xeon).", "r²SCAN single point of a slab, in VASP, 3 runs (32 atoms): 117 to 887 s each on 16 vCPUs (AMD EPYC).", "r²SCAN single point of a partly opened cut, in VASP, 11 runs (32 atoms): 358 to 722 s each on 16 vCPUs (AMD EPYC, Intel Xeon).", "PBEsol relaxation of the crystal, in VASP (4 atoms): 19 s on 16 vCPUs (AMD EPYC).", "PBEsol single point of the closed cell, in VASP (32 atoms): 170 s on 16 vCPUs (AMD EPYC).", "PBEsol single point of a slab, in VASP, 2 runs (32 atoms): 272 to 280 s each on 16 vCPUs (AMD EPYC, Intel Xeon).", "PBEsol single point of a partly opened cut, in VASP (32 atoms): 247 s on 16 vCPUs (AMD EPYC).", "r²SCAN+rVV10 single point of the closed cell, in VASP (32 atoms): 445 s on 16 vCPUs (AMD EPYC).", "r²SCAN+rVV10 single point of a slab, in VASP, 2 runs (32 atoms): 714 to 818 s each on 16 vCPUs (AMD EPYC, Intel Xeon).", "r²SCAN+rVV10 single point of a partly opened cut, in VASP (32 atoms): 750 s on 16 vCPUs (Intel Xeon).", "HSE06 single point of the closed cell, in VASP (32 atoms): 829 s on 32 vCPUs (AMD EPYC).", "HSE06 single point of a slab, in VASP (32 atoms): 741 s on 32 vCPUs (AMD EPYC).", "a search of faces in a wider cell on the learned potential PET-MAD, 6 runs (64 atoms): 1,096 to 5,358 s each on 16 vCPUs (AMD EPYC, Intel Xeon).", "r²SCAN phonons and stiffness of the unstrained crystal, in VASP (32 atoms): 719 s on 32 vCPUs (Intel Xeon)."]}